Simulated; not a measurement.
{"series": "Paramagnetic Au on a cation's site, where that cation's formal charge and the defect's charge add to +5, with S = 1", "what_changes": "the host or the site, and with them perhaps the atom that holds the spin", "about": "These values are gathered from the members' own records, and the series may have further members that aren't given here. A pair of members is compared in the methods that have both. The methods disagree on it if two put it in opposite orders, each by more than any stated margin, and it's otherwise too close to tell if one is within that margin. Signs are counted likewise. A percentage is null where the mean size is within the margin. Agreement between methods doesn't show that they're right.", "quantities": [{"quantity": "the isotropic hyperfine coupling of ¹⁹⁷Au, in MHz", "methods_and_checks": ["These are calculated by DFT in VASP, in HSE06, a dielectric-dependent PBE0, r²SCAN and PBEsol, all at HSE06's static structure, with no spin–orbit coupling. Even in the hybrids, a small isotropic part can be off by tens of per cent or more for that reason, as each record's tests on radicals show. Each cell has one k-point. For the same spin density a coupling goes as 1/S. Against measured couplings, HSE06's median error in size was 7% for nuclei other than transition-metal guests' own, which passed our check, and 39% for those, which missed it: d³ and d⁵ ions were too small, and the d⁷ and d⁸ ions of Co, Ni and Cu too large."], "members": [{"member": "Au_Al(+2) in wurtzite AlN", "HSE06": -99.6, "DD-PBE0": -98.6, "r²SCAN": -84.1}, {"member": "Au_Si(+1) in α-quartz SiO₂", "HSE06": -68.9, "DD-PBE0": -93.2, "r²SCAN": -53.3}, {"member": "Au_Si(+1) in β-Si₃N₄", "HSE06": -82.4, "DD-PBE0": -83.0, "r²SCAN": -70.8}]}, {"quantity": "the net spin in the space that is nearer to the guest than to any other atom, in electrons", "methods_and_checks": ["These are calculated by DFT in VASP, in HSE06, a dielectric-dependent PBE0, r²SCAN and PBEsol, all at HSE06's static structure, with no spin–orbit coupling. Even in the hybrids, a small isotropic part can be off by tens of per cent or more for that reason, as each record's tests on radicals show. Each cell has one k-point. For the same spin density a coupling goes as 1/S. Against measured couplings, HSE06's median error in size was 7% for nuclei other than transition-metal guests' own, which passed our check, and 39% for those, which missed it: d³ and d⁵ ions were too small, and the d⁷ and d⁸ ions of Co, Ni and Cu too large."], "members": [{"member": "Au_Al(+2) in wurtzite AlN", "HSE06": 0.406, "DD-PBE0": 0.409, "r²SCAN": 0.439, "PBEsol": 0.44}, {"member": "Au_Si(+1) in α-quartz SiO₂", "HSE06": 0.393, "DD-PBE0": 0.362, "r²SCAN": 0.401, "PBEsol": 0.392}, {"member": "Au_Si(+1) in β-Si₃N₄", "HSE06": 0.33, "DD-PBE0": 0.331, "r²SCAN": 0.359, "PBEsol": 0.352}], "agreement": {"margin": 0.02, "all methods": {"on_each_member's_sign": {"agree": 3, "disagree": 0}, "on_each_pair's_order": {"agree": 2, "disagree": 0, "too_close_to_tell": 1}}, "DD-PBE0 against HSE06": {"on_each_member's_sign": {"agree": 3, "disagree": 0}, "on_each_pair's_order": {"agree": 2, "disagree": 0, "too_close_to_tell": 1}, "mean_difference": -0.009, "mean_absolute_difference_as_percent_of_the_mean_size": 3.1, "mean_absolute_difference_in_changes_between_members_as_percent_of_their_mean_size": 44.7}, "r²SCAN against HSE06": {"on_each_member's_sign": {"agree": 3, "disagree": 0}, "on_each_pair's_order": {"agree": 2, "disagree": 0, "too_close_to_tell": 1}, "mean_difference": 0.0233, "mean_absolute_difference_as_percent_of_the_mean_size": 6.2, "mean_absolute_difference_in_changes_between_members_as_percent_of_their_mean_size": 32.9}, "PBEsol against HSE06": {"on_each_member's_sign": {"agree": 3, "disagree": 0}, "on_each_pair's_order": {"agree": 2, "disagree": 0, "too_close_to_tell": 1}, "mean_difference": 0.0183, "mean_absolute_difference_as_percent_of_the_mean_size": 5.0, "mean_absolute_difference_in_changes_between_members_as_percent_of_their_mean_size": 46.1}}}]}